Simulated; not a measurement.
{"material": "I4/mcm W₂B(001) on P6₃/mmc CuAlO₂(10-10)", "family": "metals on semiconductors and insulators", "design": {"substrate": "CuAlO2 P6_3/mmc", "film": "W2B", "fit": 1}, "method": "One abrupt interface between two stoichiometric slabs in vacuum, at 0 K, with the film strained to the substrate. Indices are on the axes of each space group's standard setting. Each crystal was relaxed beforehand in r²SCAN+rVV10 in VASP. The learned potential PET-MAD ranked its faces and endings, and with D3 chose the arrangement, and but for magnetic metals and some other magnets set the film's thinning and inner displacements and each slab's far face, which DFT holds as they are. r²SCAN+rVV10 in our DFT code (PAW, 480 eV, dipole correction) relaxed up to 6 Å on each side of the interface, and the same atoms of each slab alone, for up to three pairs of endings. The values are those of the pair with the highest work of separation less the cost of its two cuts, which is the potential's less what the bare slabs gain in DFT. Band edges are those of the unstrained bulk crystals in HSE06, plus any spin–orbit shift from r²SCAN in VASP, lined up by the atoms' potentials in each slab's middle, and followed to the interface along any field there.", "check_against_measurements": {"summary": "The barriers were compared with published measurements on 249 pairs, whatever face was measured and with a pair's two barriers related by its measured gap, and were 0.45 eV off for electrons and 0.53 for holes (root mean square), with the largest misses on wide gaps. Their differences between two substrates under one metal beat predicting none, though for electrons only narrowly without the gaps of over 5 eV, but those between two metals on one substrate didn't: they were 0.44 eV off against 0.38, though 70% of those measured at 0.2 eV or more had the right sign. The works were compared with those of 62 pairs, mostly from liquid drops on ceramics or glass and then raised by 28% (the median by which the solid metals' calculated surface energies exceed their liquids' measured surface tensions), and were 0.76 J/m² too high on average, most of all on nitrides, SiC and diamond, and their differences were worse than predicting none (1.04 against 0.54 J/m²). The dipole is unchecked. Where two metals' barriers were calculated to differ by 0.65 eV or more, the measured difference was typically a third of that, so a ranking of metals is the calculation's, and may not hold in real contacts. The 25 electron barriers that were calculated at 0.6 eV or less, with 1.5 eV or more for holes, were 0.5 eV too low on average. About a fifth of the library was added after this comparison: most of its magnets, ordered alloys and semimetals, every crystal of over 24 atoms, and those with Pr, Nd or a noble gas. Eleven electron barriers with those metals, seven of them Cr's, were then 0.77 eV off, or 0.43 without Cr on BN, which was 2.2 eV too low. Three more were stopped unfinished.", "properties": {"electron barrier": {"bar": "missed, with an error in a change of substrate of 0.63 eV, against a bar of 0.40 and 1.31 for predicting no change", "least_change_taken_as_resolved": "0.65 eV"}, "hole barrier": {"bar": "missed, with an error in a change of substrate of 0.80 eV, against a bar of 0.40 and 1.71 for predicting no change", "least_change_taken_as_resolved": "0.8 eV"}}, "failed": {"a barrier's change between two metals on one substrate": "an error of 0.44 eV, against a bar of 0.40 and 0.38 for predicting no change", "work of separation": "an error in a change of 1.04 J/m², against a bar of 0.45 and 0.54 for predicting no change"}}, "known_limit": "Against measurements of liquid metals on crystals with a gap, this method's works of separation did worse than predicting no change. They are those of ideal, clean faces, and can be many times the measured ones, above all on diamond, SiC and nitrides.", "warnings": ["Nothing tests how far the two crystals would react in time, or whether this interface could be grown. Other faces, endings or oxygen contents can give very different values."], "caution": "Some of these results are doubtful; see the notes after them.", "substrate": {"formula": "CuAlO2", "space_group": "P6_3/mmc", "lattice_lengths_A": [2.834, 2.834, 11.297], "face": "(10-10)", "cells_in_the_ending": 1, "outer_planes_before_relaxing": "CuO₂, Al₂ at 0.8 Å, CuO₂ at 1.6 Å, CuO₂ at 2.5 Å", "on_the_relaxed_bare_face": "each element's outermost atom lies at a depth of 0.0 Å for Cu, 0.0 Å for O and 0.8 Å for Al", "hse06_gap_eV": 3.5, "r2scan_rvv10_gap_without_spin_orbit_coupling_eV": 2.26, "spin_orbit_coupling_included": true, "bare_ionisation_energy_eV": 6.17, "bare_electron_affinity_eV": 2.67}, "film": {"formula": "W2B", "space_group": "I4/mcm", "lattice_lengths_A": [5.542, 5.542, 4.753], "face": "(001)", "cells_in_the_ending": 1, "outer_planes_before_relaxing": "W₄, B₂ at 1.2 Å, W₄ at 2.4 Å", "on_the_relaxed_bare_face": "each element's outermost atom lies at a depth of 0.0 Å for W and 0.8 Å for B", "note": "The lattice lengths are the unstrained crystal's, and the bare levels the strained film's.", "bare_work_function_eV": 5.06}, "fit": "2 cells of W₂B(001) on 2 of CuAlO₂(10-10), with [010] along [1-210], in 64.0 Å² and 188 atoms; the film is strained by +2.3% and +1.9% in the plane and −1.4% along its normal", "values": {"electron_barrier_eV": 1.85, "hole_barrier_eV": 1.65, "work_of_separation_J_per_m2": 2.37, "shortest_distance_across_A": 2.02, "interface_dipole_eV": 0.54}, "standard_errors": {}, "definitions": {"electron_barrier_eV": "The substrate's conduction edge less the Fermi level.", "hole_barrier_eV": "The Fermi level less the substrate's valence edge.", "work_of_separation_J_per_m2": "The energy to part the interface into two relaxed slabs, with the film still strained.", "shortest_distance_across_A": "The shortest distance between an atom of the substrate and one of the film.", "interface_dipole_eV": "How far joining raises the film's levels against the substrate's, from where a common vacuum level puts them."}, "search": ["the learned potential PET-MAD, with D3's dispersion, relaxed 30 placings of 3 pairs of endings, and has a work of separation of 2.50 J/m² for this one", "CuAlO₂ ends, before relaxing and in one cell of its face, in CuO₂, Al₂ at 0.8 Å, CuO₂ at 1.6 Å, CuO₂ at 2.5 Å", "W₂B ends, before relaxing and in one cell of its face, in W₄, B₂ at 1.2 Å, W₄ at 2.4 Å"], "other_endings": ["in the same DFT with W₂B ending in B, W₄ at 1.2 Å, B₂ at 2.4 Å (the cut goes through a plane of B₂, and leaves it partly filled, with B), which ranks 0.75 J/m² behind: electron barrier 1.13 eV, hole barrier 2.37 eV, dipole +1.20 eV and work of separation 1.72 J/m², with a bare work function of 5.00 eV for W₂B and W–O nearest across (its joined cell's furthest atom, of O, moved 0.78 Å; less sure, for the start of a reaction or of mixing)"], "bonding": "shortest distance across 2.02 Å (W–O, the film's atom first); contacts within 1.17 times their covalent radii and 0.7 Å of both atoms' shortest: W–O 10.9 per nm² at 2.02–2.32 Å, W–Cu 20.3 per nm² at 2.50–2.87 Å, W–Al 1.6 per nm² at 2.97 Å", "structure": {"cell_A": [[5.667, 0.0, 0.0], [0.0, 11.297, 0.0], [0.0, 0.0, 44.8]], "symbols": "Cu O O Al Al Cu O O Cu O O Al Al Cu O O Cu O O Al Al Cu O O Cu O O Al Al Cu O O Cu O O Al Al Cu O O Cu O O Al Al Cu O O Cu O O Al Al Cu O O Cu O O Al Al Cu O O Cu O O Al Al Cu O O Cu O O Al Al Cu O O Cu O O Al Al Cu O O Cu O O Al Al Cu O O Cu O O Al Al Cu O O Cu O O Al Al Cu O O Cu O O Al Al Cu O O Cu O O Al Al Cu O O B B W W W W B B W W W W B B W W W W B B W W W W B B W W W W B B W W W W B B W W W W B B W W W W B B W W W W B B W W W W", "substrate_atoms": 128, "positions_from_the_learned_potential_A": [[0.0, 2.82, 7.09], [5.67, 0.96, 7.12], [5.66, 4.68, 7.12], [1.42, 0.2, 7.93], [1.42, 5.44, 7.93], [2.83, 8.47, 8.74], [2.83, 10.34, 8.65], [2.83, 6.6, 8.64], [1.42, 2.82, 9.62], [1.42, 0.97, 9.62], [1.42, 4.68, 9.62], [5.67, 11.27, 10.38], [5.67, 5.67, 10.38], [1.42, 8.47, 11.19], [1.42, 10.32, 11.19], [1.42, 6.62, 11.19], [0.0, 2.82, 12.02], [0.0, 0.96, 12.03], [5.67, 4.69, 12.03], [1.42, 0.0, 12.84], [1.42, 5.65, 12.84], [2.83, 8.47, 13.66], [2.83, 10.33, 13.66], [2.83, 6.61, 13.66], [1.42, 2.82, 14.48], [1.42, 0.96, 14.48], [1.42, 4.69, 14.48], [0.0, 0.0, 15.3], [0.0, 5.65, 15.3], [1.42, 8.47, 16.11], [1.42, 10.33, 16.11], [1.42, 6.61, 16.11], [0.0, 2.82, 16.93], [0.0, 0.96, 16.93], [0.0, 4.69, 16.93], [1.42, 0.0, 17.75], [1.42, 5.65, 17.75], [2.83, 8.47, 18.57], [2.83, 10.33, 18.57], [2.83, 6.61, 18.57], [1.42, 2.82, 19.39], [1.42, 0.96, 19.39], [1.42, 4.69, 19.39], [0.0, 0.0, 20.2], [0.0, 5.65, 20.2], [1.42, 8.47, 21.07], [1.41, 10.33, 21.06], [1.42, 6.62, 21.05], [0.0, 2.83, 21.77], [5.66, 0.97, 21.82], [0.02, 4.69, 21.81], [1.4, 0.06, 22.67], [1.44, 5.6, 22.65], [2.89, 8.49, 23.65], [2.81, 10.41, 23.6], [2.87, 6.58, 23.52], [1.92, 2.8, 25.74], [1.37, 1.16, 24.23], [1.44, 4.5, 24.22], [5.6, 0.36, 25.06], [0.04, 5.41, 25.04], [2.34, 8.14, 26.12], [1.18, 10.82, 26.14], [1.44, 6.36, 25.81], [2.83, 2.82, 7.09], [2.83, 0.96, 7.12], [2.83, 4.68, 7.12], [4.25, 0.2, 7.93], [4.25, 5.44, 7.93], [5.66, 8.47, 8.74], [5.67, 10.34, 8.65], [5.66, 6.6, 8.64], [4.25, 2.82, 9.62], [4.25, 0.97, 9.62], [4.25, 4.68, 9.62], [2.83, 11.27, 10.38], [2.83, 5.67, 10.38], [4.25, 8.47, 11.19], [4.25, 10.32, 11.19], [4.25, 6.62, 11.19], [2.83, 2.82, 12.02], [2.83, 0.96, 12.03], [2.83, 4.69, 12.03], [4.25, 0.0, 12.84], [4.25, 5.65, 12.84], [5.67, 8.47, 13.66], [5.67, 10.33, 13.66], [5.67, 6.61, 13.66], [4.25, 2.82, 14.48], [4.25, 0.96, 14.48], [4.25, 4.69, 14.48], [2.83, 0.0, 15.3], [2.83, 5.65, 15.3], [4.25, 8.47, 16.11], [4.25, 10.33, 16.11], [4.25, 6.61, 16.11], [2.83, 2.82, 16.93], [2.83, 0.96, 16.93], [2.83, 4.69, 16.93], [4.25, 0.0, 17.75], [4.25, 5.65, 17.75], [5.67, 8.47, 18.57], [5.67, 10.33, 18.57], [5.67, 6.61, 18.57], [4.25, 2.82, 19.39], [4.25, 0.96, 19.39], [4.25, 4.69, 19.39], [2.83, 0.0, 20.2], [2.83, 5.65, 20.2], [4.25, 8.48, 21.05], [4.24, 10.33, 21.06], [4.26, 6.62, 21.03], [2.83, 2.83, 21.78], [2.81, 0.97, 21.83], [2.85, 4.69, 21.82], [4.23, 0.08, 22.66], [4.27, 5.61, 22.64], [0.04, 8.49, 23.5], [5.63, 10.4, 23.58], [0.02, 6.58, 23.52], [4.48, 2.95, 25.49], [4.21, 1.2, 24.18], [4.3, 4.53, 24.18], [2.76, 0.35, 25.06], [2.85, 5.37, 25.01], [4.72, 8.72, 25.7], [4.15, 11.14, 26.15], [4.25, 5.95, 26.13], [5.3, 5.38, 37.71], [2.47, 8.2, 37.71], [4.32, 7.23, 37.04], [0.61, 3.53, 37.04], [1.49, 6.35, 37.04], [3.45, 4.4, 37.04], [2.47, 8.2, 35.82], [5.3, 5.38, 35.82], [1.5, 4.41, 34.72], [3.43, 6.34, 34.72], [4.33, 3.52, 34.73], [0.6, 7.24, 34.72], [5.3, 5.38, 33.51], [2.47, 8.2, 33.51], [4.34, 7.25, 32.39], [0.59, 3.5, 32.38], [1.52, 6.33, 32.38], [3.42, 4.42, 32.38], [2.48, 8.2, 31.21], [5.31, 5.37, 31.28], [1.49, 4.44, 30.04], [3.45, 6.33, 30.04], [4.34, 3.54, 30.03], [0.58, 7.24, 30.05], [5.34, 5.35, 28.83], [2.46, 8.15, 28.9], [4.36, 7.21, 27.76], [0.53, 3.38, 27.81], [1.54, 6.24, 27.82], [3.55, 4.32, 27.68], [5.3, 11.03, 37.71], [2.47, 2.55, 37.71], [4.32, 1.58, 37.04], [0.61, 9.17, 37.04], [1.49, 0.7, 37.04], [3.45, 10.05, 37.04], [2.47, 2.55, 35.82], [5.3, 11.02, 35.82], [1.5, 10.06, 34.72], [3.43, 0.69, 34.72], [4.33, 9.17, 34.73], [0.6, 1.59, 34.72], [5.3, 11.02, 33.51], [2.47, 2.55, 33.51], [4.34, 1.61, 32.38], [0.59, 9.15, 32.38], [1.51, 0.68, 32.38], [3.42, 10.08, 32.39], [2.46, 2.55, 31.2], [5.3, 11.02, 31.25], [1.51, 10.06, 30.04], [3.42, 0.69, 30.04], [4.35, 9.18, 30.03], [0.57, 1.6, 30.06], [5.3, 11.05, 28.88], [2.47, 2.58, 28.95], [4.1, 1.49, 27.63], [0.73, 9.3, 27.74], [1.49, 0.82, 27.75], [3.49, 9.93, 27.73]], "relaxed_positions_A": [[0.0, 2.82, 7.09], [5.67, 0.96, 7.12], [5.66, 4.68, 7.12], [1.42, 0.2, 7.93], [1.42, 5.44, 7.93], [2.83, 8.47, 8.74], [2.83, 10.34, 8.65], [2.83, 6.6, 8.64], [1.42, 2.82, 9.62], [1.42, 0.97, 9.62], [1.42, 4.68, 9.62], [5.67, 11.27, 10.38], [5.67, 5.67, 10.38], [1.42, 8.47, 11.19], [1.42, 10.32, 11.19], [1.42, 6.62, 11.19], [0.0, 2.82, 12.02], [0.0, 0.96, 12.03], [5.67, 4.69, 12.03], [1.42, 0.0, 12.84], [1.42, 5.65, 12.84], [2.83, 8.47, 13.66], [2.83, 10.33, 13.66], [2.83, 6.61, 13.66], [1.42, 2.82, 14.48], [1.42, 0.96, 14.48], [1.42, 4.69, 14.48], [0.0, 0.0, 15.3], [0.0, 5.65, 15.3], [1.42, 8.47, 16.11], [1.42, 10.33, 16.11], [1.42, 6.61, 16.11], [0.0, 2.82, 16.93], [0.0, 0.96, 16.93], [0.0, 4.69, 16.93], [1.42, 0.0, 17.75], [1.42, 5.65, 17.75], [2.83, 8.47, 18.57], [2.83, 10.33, 18.57], [2.83, 6.61, 18.57], [1.42, 2.82, 19.39], [1.42, 0.96, 19.39], [1.42, 4.69, 19.39], [0.0, 0.0, 20.2], [0.0, 5.65, 20.2], [1.42, 8.48, 21.04], [1.41, 10.33, 21.06], [1.42, 6.63, 21.04], [0.0, 2.83, 21.76], [5.65, 0.97, 21.82], [0.01, 4.69, 21.81], [1.39, 0.07, 22.67], [1.44, 5.6, 22.66], [2.91, 8.5, 23.62], [2.81, 10.41, 23.59], [2.88, 6.59, 23.52], [2.09, 2.82, 26.1], [1.35, 1.13, 24.22], [1.43, 4.55, 24.2], [5.59, 0.32, 25.03], [0.05, 5.44, 25.02], [2.34, 8.16, 26.06], [1.16, 10.85, 26.15], [1.46, 6.36, 25.85], [2.83, 2.82, 7.09], [2.83, 0.96, 7.12], [2.83, 4.68, 7.12], [4.25, 0.2, 7.93], [4.25, 5.44, 7.93], [5.66, 8.47, 8.74], [5.67, 10.34, 8.65], [5.66, 6.6, 8.64], [4.25, 2.82, 9.62], [4.25, 0.97, 9.62], [4.25, 4.68, 9.62], [2.83, 11.27, 10.38], [2.83, 5.67, 10.38], [4.25, 8.47, 11.19], [4.25, 10.32, 11.19], [4.25, 6.62, 11.19], [2.83, 2.82, 12.02], [2.83, 0.96, 12.03], [2.83, 4.69, 12.03], [4.25, 0.0, 12.84], [4.25, 5.65, 12.84], [5.67, 8.47, 13.66], [5.67, 10.33, 13.66], [5.67, 6.61, 13.66], [4.25, 2.82, 14.48], [4.25, 0.96, 14.48], [4.25, 4.69, 14.48], [2.83, 0.0, 15.3], [2.83, 5.65, 15.3], [4.25, 8.47, 16.11], [4.25, 10.33, 16.11], [4.25, 6.61, 16.11], [2.83, 2.82, 16.93], [2.83, 0.96, 16.93], [2.83, 4.69, 16.93], [4.25, 0.0, 17.75], [4.25, 5.65, 17.75], [5.67, 8.47, 18.57], [5.67, 10.33, 18.57], [5.67, 6.61, 18.57], [4.25, 2.82, 19.39], [4.25, 0.96, 19.39], [4.25, 4.69, 19.39], [2.83, 0.0, 20.2], [2.83, 5.65, 20.2], [4.25, 8.48, 21.04], [4.24, 10.33, 21.05], [4.26, 6.63, 21.03], [2.83, 2.83, 21.76], [2.81, 0.97, 21.82], [2.85, 4.69, 21.81], [4.22, 0.08, 22.66], [4.27, 5.61, 22.64], [0.0, 8.49, 23.52], [5.61, 10.38, 23.57], [0.0, 6.61, 23.52], [4.49, 2.96, 25.52], [4.22, 1.19, 24.19], [4.3, 4.54, 24.19], [2.75, 0.36, 25.03], [2.84, 5.37, 25.0], [4.76, 8.69, 25.78], [4.11, 11.13, 26.17], [4.27, 5.94, 26.15], [5.31, 5.36, 37.77], [2.48, 8.18, 37.78], [4.33, 7.21, 37.1], [0.63, 3.51, 37.1], [1.5, 6.34, 37.1], [3.46, 4.39, 37.11], [2.48, 8.18, 35.89], [5.31, 5.36, 35.89], [1.51, 4.4, 34.79], [3.45, 6.32, 34.79], [4.35, 3.5, 34.79], [0.61, 7.22, 34.79], [5.31, 5.36, 33.58], [2.48, 8.19, 33.58], [4.35, 7.24, 32.46], [0.61, 3.49, 32.43], [1.54, 6.32, 32.43], [3.43, 4.39, 32.45], [2.49, 8.18, 31.2], [5.32, 5.36, 31.34], [1.52, 4.43, 30.07], [3.48, 6.31, 30.13], [4.35, 3.53, 30.08], [0.58, 7.21, 30.09], [5.36, 5.37, 28.85], [2.48, 8.15, 29.06], [4.24, 7.2, 27.8], [0.41, 3.33, 27.88], [1.57, 6.27, 27.86], [3.58, 4.4, 27.71], [5.31, 11.01, 37.77], [2.48, 2.54, 37.78], [4.33, 1.56, 37.1], [0.63, 9.16, 37.1], [1.5, 0.69, 37.1], [3.46, 10.03, 37.11], [2.48, 2.54, 35.89], [5.31, 11.01, 35.89], [1.51, 10.05, 34.79], [3.45, 0.68, 34.79], [4.35, 9.15, 34.79], [0.61, 1.57, 34.79], [5.31, 11.01, 33.58], [2.48, 2.54, 33.58], [4.34, 1.59, 32.45], [0.61, 9.12, 32.44], [1.54, 0.67, 32.45], [3.43, 10.04, 32.45], [2.47, 2.53, 31.22], [5.3, 11.01, 31.38], [1.5, 10.08, 30.11], [3.47, 0.67, 30.09], [4.38, 9.2, 30.11], [0.55, 1.56, 30.14], [5.29, 11.05, 28.84], [2.45, 2.57, 29.0], [4.07, 1.48, 27.66], [0.8, 9.27, 27.8], [1.48, 0.73, 27.84], [3.48, 9.91, 27.77]], "largest_force_eV_per_A": 0.057}, "notes_on_the_results": {"warnings": ["The joined cell has rearranged, moving an atom of Cu in CuAlO₂ by 1.9 Å, and another search could end elsewhere.", "The crystals have begun to react or mix, and the values include that. These atoms have lost at least half of their shortest bonds to their own crystal, and are bonded to the other: 3 Cu of CuAlO₂ (from O to W)."]}, "run_times": ["structure search with the learned potential PET-MAD and D3 (188 atoms): 377 s on 16 vCPUs (Intel Xeon).", "r²SCAN+rVV10 potentials and edges of a bulk crystal in our DFT code (8 atoms): 6 s on 16 vCPUs (Intel Xeon).", "HSE06 band edges of a bulk crystal in our DFT code (8 atoms): 10 s on 16 vCPUs (Intel Xeon).", "r²SCAN+rVV10 relaxation of a slab in our DFT code, 5 runs (60 to 188 atoms): 42 to 2,143 s each on 16 vCPUs (AMD EPYC, Intel Xeon).", "r²SCAN+rVV10 single point of a slab in our DFT code, 2 runs (188 atoms): 359 to 382 s each on 60 vCPUs (AMD EPYC, Intel Xeon).", "r²SCAN+rVV10 single point of a slab in our DFT code, 3 runs (60 to 128 atoms): 59 to 571 s each on 16 vCPUs (AMD EPYC, Intel Xeon)."]}